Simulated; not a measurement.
{"series": "Reactions of Cu(dmap)2 in the gas: exchange at Cu–dmap", "what_changes": "the other molecule", "about": "These values are gathered from the members' own records, and the series may have further members that aren't given here. A pair of members is compared in the methods that have both. The methods disagree on it if two put it in opposite orders, each by more than any stated margin, and it's otherwise too close to tell if one is within that margin. Signs are counted likewise. A percentage is null where the mean size is within the margin. Agreement between methods doesn't show that they're right.", "quantities": [{"quantity": "the reaction's enthalpy at 298 K, in kJ/mol", "methods_and_checks": ["Single points in def2-TZVPD in PySCF, on ωB97X-D3(BJ) structures (or in a few cases ωB97X-V's) that the learned potential OrbMol-v2 proposed, with harmonic thermal terms. Each is one reaction of free molecules in the gas, which was listed by rule, and the pair may react faster in another way. Against measurements on small molecules, ωB97M-V missed three of our five marks. Its reaction enthalpies are off by 7 kJ/mol on average (8%) in 27 cases with no transition metal, which passed, and by 20 (24%) in 14 with one, which missed. Its 16 rates of abstraction are off threefold on average, which passed. Its 12 other rates are off twentyfold, and their changes between like cases by 106%, which missed. The worst are its only two of transition metals: Ti(NMe2)4 with NH3 is ten million times too slow, for no known reason, and Fe(CO)4 with H2, which changes spin, 20,000 times too fast. Its 20 activation energies are off by 7 kJ/mol (42%), which missed. In that order CCSD(T), which lacks that Ti case, is off by 6%, 16%, elevenfold, eightfold and 21%. Four more cases have no calculated rate. Nearly all the rates are of silanes and germanes, and none is of Mo, W, Ru, Rh or Ir, nor of an exchange between centres, a silylation, an addition to an oxo or a transfer of O."], "members": [{"member": "Cu(dmap)2 + (CH3)2NNH2 → Cu(CH3N(CH3)NH)(dmap) + Hdmap (dmap is 1-dimethylamino-2-propoxide, C5H12NO)", "ωB97M-V": 87.0, "PW6B95-D3(BJ)": 81.8, "PBE0-D3(BJ)": 80.0, "r²SCAN-D4": 77.9}, {"member": "Cu(dmap)2 + (CH3)3CNH2 → Cu((CH3)3CNH)(dmap) + Hdmap (dmap is 1-dimethylamino-2-propoxide, C5H12NO)", "ωB97M-V": 101.5, "PW6B95-D3(BJ)": 95.0, "PBE0-D3(BJ)": 91.0, "r²SCAN-D4": 90.4}, {"member": "Cu(dmap)2 + Al(CH3)2Cl → Cu(dmap)Cl + Al(dmap)(CH3)2 (dmap is 1-dimethylamino-2-propoxide, C5H12NO)", "note": "Its own record has doubts.", "ωB97M-V": -66.8, "PW6B95-D3(BJ)": -70.5, "PBE0-D3(BJ)": -68.6, "r²SCAN-D4": -63.4}, {"member": "Cu(dmap)2 + Al(CH3)3 → Cu(dmap)(CH3) + Al(dmap)(CH3)2 (dmap is 1-dimethylamino-2-propoxide, C5H12NO)", "note": "Its own record has doubts.", "ωB97M-V": -68.3, "PW6B95-D3(BJ)": -70.0, "PBE0-D3(BJ)": -67.4, "r²SCAN-D4": -65.2}, {"member": "Cu(dmap)2 + AlCl3 → Cu(dmap)Cl + Al(dmap)Cl2 (dmap is 1-dimethylamino-2-propoxide, C5H12NO)", "note": "Its own record has doubts.", "ωB97M-V": -124.0, "PW6B95-D3(BJ)": -128.0, "PBE0-D3(BJ)": -127.1, "r²SCAN-D4": -118.7}, {"member": "Cu(dmap)2 + AlH(CH3)2 → CuH(dmap) + Al(dmap)(CH3)2 (dmap is 1-dimethylamino-2-propoxide, C5H12NO)", "note": "Its own record has doubts.", "ωB97M-V": -90.3, "PW6B95-D3(BJ)": -89.4, "PBE0-D3(BJ)": -88.6, "r²SCAN-D4": -87.2}, {"member": "Cu(dmap)2 + AlH3 → CuH(dmap) + AlH2(dmap) (dmap is 1-dimethylamino-2-propoxide, C5H12NO)", "note": "Its own record has doubts.", "ωB97M-V": -92.5, "PW6B95-D3(BJ)": -93.1, "PBE0-D3(BJ)": -93.5, "r²SCAN-D4": -92.1}, {"member": "Cu(dmap)2 + AlI3 → Cu(dmap)I + Al(dmap)I2 (dmap is 1-dimethylamino-2-propoxide, C5H12NO)", "note": "Its own record has doubts.", "ωB97M-V": -151.0, "PW6B95-D3(BJ)": -151.5, "PBE0-D3(BJ)": -150.0, "r²SCAN-D4": -143.0}, {"member": "Cu(dmap)2 + BCl3 → Cu(dmap)Cl + BCl2OCH(CH2N(CH3)2)(CH3) (dmap is 1-dimethylamino-2-propoxide, C5H12NO)", "note": "Its own record has doubts.", "ωB97M-V": -132.8, "PW6B95-D3(BJ)": -132.0, "PBE0-D3(BJ)": -132.8, "r²SCAN-D4": -120.1}, {"member": "Cu(dmap)2 + BH3 → CuH(dmap) + BH2OCH(CH2N(CH3)2)(CH3) (dmap is 1-dimethylamino-2-propoxide, C5H12NO)", "note": "Its own record has doubts.", "ωB97M-V": -53.2, "PW6B95-D3(BJ)": -55.8, "PBE0-D3(BJ)": -60.9, "r²SCAN-D4": -50.9}, {"member": "Cu(dmap)2 + CH3CH(CH3)OH → Cu(CH3CH(CH3)O)(dmap) + Hdmap (dmap is 1-dimethylamino-2-propoxide, C5H12NO)", "note": "Its own record has doubts.", "ωB97M-V": 87.1, "PW6B95-D3(BJ)": 82.5, "PBE0-D3(BJ)": 80.8, "r²SCAN-D4": 83.1}, {"member": "Cu(dmap)2 + CH3OH → Cu(CH3O)(dmap) + Hdmap (dmap is 1-dimethylamino-2-propoxide, C5H12NO)", "note": "Its own record has doubts.", "ωB97M-V": 92.0, "PW6B95-D3(BJ)": 87.4, "PBE0-D3(BJ)": 85.1, "r²SCAN-D4": 88.2}, {"member": "Cu(dmap)2 + H2O2 → Cu(dmap)(OOH) + Hdmap (dmap is 1-dimethylamino-2-propoxide, C5H12NO)", "ωB97M-V": 66.4, "PW6B95-D3(BJ)": 61.6, "PBE0-D3(BJ)": 62.6, "r²SCAN-D4": 58.8}, {"member": "Cu(dmap)2 + HCOOH → Cu(HCOO)(dmap) + Hdmap (dmap is 1-dimethylamino-2-propoxide, C5H12NO)", "ωB97M-V": 11.2, "PW6B95-D3(BJ)": 6.2, "PBE0-D3(BJ)": 8.0, "r²SCAN-D4": 10.6}, {"member": "Cu(dmap)2 + HCl → Cu(dmap)Cl + Hdmap (dmap is 1-dimethylamino-2-propoxide, C5H12NO)", "ωB97M-V": -8.6, "PW6B95-D3(BJ)": -13.7, "PBE0-D3(BJ)": -17.5, "r²SCAN-D4": -6.8}, {"member": "Cu(dmap)2 + HI → Cu(dmap)I + Hdmap (dmap is 1-dimethylamino-2-propoxide, C5H12NO)", "ωB97M-V": -28.5, "PW6B95-D3(BJ)": -36.1, "PBE0-D3(BJ)": -41.6, "r²SCAN-D4": -28.7}, {"member": "Cu(dmap)2 + HN(CH3)2 → Cu(N(CH3)2)(dmap) + Hdmap (dmap is 1-dimethylamino-2-propoxide, C5H12NO)", "ωB97M-V": 100.0, "PW6B95-D3(BJ)": 93.4, "PBE0-D3(BJ)": 87.2, "r²SCAN-D4": 84.0}, {"member": "Cu(dmap)2 + N2H4 → Cu(NH2NH)(dmap) + Hdmap (dmap is 1-dimethylamino-2-propoxide, C5H12NO)", "ωB97M-V": 97.0, "PW6B95-D3(BJ)": 92.1, "PBE0-D3(BJ)": 90.7, "r²SCAN-D4": 89.1}, {"member": "Cu(dmap)2 + Si2H6 → Cu(SiH3)(dmap) + SiH3OCH(CH2N(CH3)2)(CH3) (dmap is 1-dimethylamino-2-propoxide, C5H12NO)", "ωB97M-V": 17.8, "PW6B95-D3(BJ)": 19.0, "PBE0-D3(BJ)": 23.0, "r²SCAN-D4": 24.5}, {"member": "Cu(dmap)2 + Si2H6 → CuH(dmap) + CH3N(CH3)CH2CH(CH3)OSiH2SiH3 (dmap is 1-dimethylamino-2-propoxide, C5H12NO)", "ωB97M-V": 50.7, "PW6B95-D3(BJ)": 52.5, "PBE0-D3(BJ)": 54.5, "r²SCAN-D4": 61.2}, {"member": "Cu(dmap)2 + SiCl4 → Cu(dmap)Cl + SiCl3OCH(CH2N(CH3)2)(CH3) (dmap is 1-dimethylamino-2-propoxide, C5H12NO)", "note": "Its own record has doubts.", "ωB97M-V": -37.0, "PW6B95-D3(BJ)": -42.2, "PBE0-D3(BJ)": -37.3, "r²SCAN-D4": -28.1}, {"member": "Cu(dmap)2 + SiH(CH3)3 → CuH(dmap) + Si(CH3)3(OCH(CH2N(CH3)2)(CH3)) (dmap is 1-dimethylamino-2-propoxide, C5H12NO)", "ωB97M-V": 34.7, "PW6B95-D3(BJ)": 39.4, "PBE0-D3(BJ)": 39.7, "r²SCAN-D4": 44.3}, {"member": "Cu(dmap)2 + SiH2Cl2 → Cu(SiHCl2)(dmap) + Hdmap (dmap is 1-dimethylamino-2-propoxide, C5H12NO)", "ωB97M-V": 89.6, "PW6B95-D3(BJ)": 81.1, "PBE0-D3(BJ)": 73.1, "r²SCAN-D4": 84.4}, {"member": "Cu(dmap)2 + SiH2Cl2 → Cu(dmap)Cl + SiH2ClOCH(CH2N(CH3)2)(CH3) (dmap is 1-dimethylamino-2-propoxide, C5H12NO)", "note": "Its own record has doubts.", "ωB97M-V": -36.2, "PW6B95-D3(BJ)": -40.4, "PBE0-D3(BJ)": -39.3, "r²SCAN-D4": -30.7}, {"member": "Cu(dmap)2 + SiH2Cl2 → CuH(dmap) + SiHCl2OCH(CH2N(CH3)2)(CH3) (dmap is 1-dimethylamino-2-propoxide, C5H12NO)", "note": "Its own record has doubts.", "ωB97M-V": 11.7, "PW6B95-D3(BJ)": 13.2, "PBE0-D3(BJ)": 14.3, "r²SCAN-D4": 21.0}, {"member": "Cu(dmap)2 + SiH2I2 → Cu(dmap)I + SiH2IOCH(CH2N(CH3)2)(CH3) (dmap is 1-dimethylamino-2-propoxide, C5H12NO)", "note": "Its own record has doubts.", "ωB97M-V": -71.6, "PW6B95-D3(BJ)": -73.4, "PBE0-D3(BJ)": -72.0, "r²SCAN-D4": -66.4}, {"member": "Cu(dmap)2 + SiH3N(CH3)2 → Cu(N(CH3)2)(dmap) + SiH3OCH(CH2N(CH3)2)(CH3) (dmap is 1-dimethylamino-2-propoxide, C5H12NO)", "note": "Its own record has doubts.", "ωB97M-V": 57.4, "PW6B95-D3(BJ)": 49.8, "PBE0-D3(BJ)": 48.4, "r²SCAN-D4": 42.2}, {"member": "Cu(dmap)2 + SiH4 → Cu(SiH3)(dmap) + Hdmap (dmap is 1-dimethylamino-2-propoxide, C5H12NO)", "ωB97M-V": 113.7, "PW6B95-D3(BJ)": 107.4, "PBE0-D3(BJ)": 97.7, "r²SCAN-D4": 109.5}, {"member": "Cu(dmap)2 + SiHCl3 → Cu(SiCl3)(dmap) + Hdmap (dmap is 1-dimethylamino-2-propoxide, C5H12NO)", "ωB97M-V": 80.0, "PW6B95-D3(BJ)": 71.0, "PBE0-D3(BJ)": 63.4, "r²SCAN-D4": 75.9}, {"member": "Cu(dmap)2 + Zn(C2H5)2 → Cu(C2H5)(dmap) + Zn(C2H5)(dmap) (dmap is 1-dimethylamino-2-propoxide, C5H12NO)", "note": "Its own record has doubts.", "ωB97M-V": 44.8, "PW6B95-D3(BJ)": 43.9, "PBE0-D3(BJ)": 41.7, "r²SCAN-D4": 41.4}], "agreement": {"margin": 4.0, "all methods": {"on_each_member's_sign": {"agree": 30, "disagree": 0}, "on_each_pair's_order": {"agree": 406, "disagree": 4, "too_close_to_tell": 25}}, "PW6B95-D3(BJ) against ωB97M-V": {"on_each_member's_sign": {"agree": 30, "disagree": 0}, "on_each_pair's_order": {"agree": 420, "disagree": 0, "too_close_to_tell": 15}, "mean_difference": -3.35, "mean_absolute_difference_as_percent_of_the_mean_size": 5.8, "mean_absolute_difference_in_changes_between_members_as_percent_of_their_mean_size": 4.2}, "PBE0-D3(BJ) against ωB97M-V": {"on_each_member's_sign": {"agree": 30, "disagree": 0}, "on_each_pair's_order": {"agree": 416, "disagree": 2, "too_close_to_tell": 17}, "mean_difference": -4.57, "mean_absolute_difference_as_percent_of_the_mean_size": 8.4, "mean_absolute_difference_in_changes_between_members_as_percent_of_their_mean_size": 7.8}, "r²SCAN-D4 against ωB97M-V": {"on_each_member's_sign": {"agree": 30, "disagree": 0}, "on_each_pair's_order": {"agree": 407, "disagree": 2, "too_close_to_tell": 26}, "mean_difference": 0.113, "mean_absolute_difference_as_percent_of_the_mean_size": 8.9, "mean_absolute_difference_in_changes_between_members_as_percent_of_their_mean_size": 9.5}}}, {"quantity": "the enthalpy of the fastest path's highest saddle over the free reactants at 298 K, in kJ/mol", "methods_and_checks": ["Single points in def2-TZVPD in PySCF, on ωB97X-D3(BJ) structures (or in a few cases ωB97X-V's) that the learned potential OrbMol-v2 proposed, with harmonic thermal terms. Each is one reaction of free molecules in the gas, which was listed by rule, and the pair may react faster in another way. Against measurements on small molecules, ωB97M-V missed three of our five marks. Its reaction enthalpies are off by 7 kJ/mol on average (8%) in 27 cases with no transition metal, which passed, and by 20 (24%) in 14 with one, which missed. Its 16 rates of abstraction are off threefold on average, which passed. Its 12 other rates are off twentyfold, and their changes between like cases by 106%, which missed. The worst are its only two of transition metals: Ti(NMe2)4 with NH3 is ten million times too slow, for no known reason, and Fe(CO)4 with H2, which changes spin, 20,000 times too fast. Its 20 activation energies are off by 7 kJ/mol (42%), which missed. In that order CCSD(T), which lacks that Ti case, is off by 6%, 16%, elevenfold, eightfold and 21%. Four more cases have no calculated rate. Nearly all the rates are of silanes and germanes, and none is of Mo, W, Ru, Rh or Ir, nor of an exchange between centres, a silylation, an addition to an oxo or a transfer of O."], "members": [{"member": "Cu(dmap)2 + (CH3)2NNH2 → Cu(CH3N(CH3)NH)(dmap) + Hdmap (dmap is 1-dimethylamino-2-propoxide, C5H12NO)", "ωB97M-V": 15.5, "PW6B95-D3(BJ)": 20.3, "PBE0-D3(BJ)": 10.5, "r²SCAN-D4": 9.8}, {"member": "Cu(dmap)2 + Al(CH3)2Cl → Cu(dmap)Cl + Al(dmap)(CH3)2 (dmap is 1-dimethylamino-2-propoxide, C5H12NO)", "note": "Its own record has doubts.", "ωB97M-V": -98.6, "PW6B95-D3(BJ)": -108.6, "PBE0-D3(BJ)": -96.2, "r²SCAN-D4": -93.2}, {"member": "Cu(dmap)2 + Al(CH3)3 → Cu(dmap)(CH3) + Al(dmap)(CH3)2 (dmap is 1-dimethylamino-2-propoxide, C5H12NO)", "note": "Its own record has doubts.", "ωB97M-V": -61.8, "PW6B95-D3(BJ)": -75.7, "PBE0-D3(BJ)": -59.1, "r²SCAN-D4": -63.1}, {"member": "Cu(dmap)2 + AlCl3 → Cu(dmap)Cl + Al(dmap)Cl2 (dmap is 1-dimethylamino-2-propoxide, C5H12NO)", "note": "Its own record has doubts.", "ωB97M-V": -119.0, "PW6B95-D3(BJ)": -126.8, "PBE0-D3(BJ)": -116.5, "r²SCAN-D4": -112.3}, {"member": "Cu(dmap)2 + AlH(CH3)2 → CuH(dmap) + Al(dmap)(CH3)2 (dmap is 1-dimethylamino-2-propoxide, C5H12NO)", "note": "Its own record has doubts.", "ωB97M-V": -114.3, "PW6B95-D3(BJ)": -113.4, "PBE0-D3(BJ)": -109.0, "r²SCAN-D4": -112.5}, {"member": "Cu(dmap)2 + AlH3 → CuH(dmap) + AlH2(dmap) (dmap is 1-dimethylamino-2-propoxide, C5H12NO)", "note": "Its own record has doubts.", "ωB97M-V": -175.1, "PW6B95-D3(BJ)": -180.5, "PBE0-D3(BJ)": -179.7, "r²SCAN-D4": -180.1}, {"member": "Cu(dmap)2 + BCl3 → Cu(dmap)Cl + BCl2OCH(CH2N(CH3)2)(CH3) (dmap is 1-dimethylamino-2-propoxide, C5H12NO)", "note": "Its own record has doubts.", "ωB97M-V": -150.6, "PW6B95-D3(BJ)": -142.6, "PBE0-D3(BJ)": -144.7, "r²SCAN-D4": -138.2}, {"member": "Cu(dmap)2 + BH3 → CuH(dmap) + BH2OCH(CH2N(CH3)2)(CH3) (dmap is 1-dimethylamino-2-propoxide, C5H12NO)", "note": "Its own record has doubts.", "ωB97M-V": -63.3, "PW6B95-D3(BJ)": -66.2, "PBE0-D3(BJ)": -72.3, "r²SCAN-D4": -68.4}, {"member": "Cu(dmap)2 + CH3CH(CH3)OH → Cu(CH3CH(CH3)O)(dmap) + Hdmap (dmap is 1-dimethylamino-2-propoxide, C5H12NO)", "note": "Its own record has doubts.", "ωB97M-V": -14.2, "PW6B95-D3(BJ)": -9.9, "PBE0-D3(BJ)": -13.5, "r²SCAN-D4": -15.6}, {"member": "Cu(dmap)2 + CH3OH → Cu(CH3O)(dmap) + Hdmap (dmap is 1-dimethylamino-2-propoxide, C5H12NO)", "note": "Its own record has doubts.", "ωB97M-V": -7.8, "PW6B95-D3(BJ)": -4.6, "PBE0-D3(BJ)": -8.1, "r²SCAN-D4": -11.0}, {"member": "Cu(dmap)2 + HN(CH3)2 → Cu(N(CH3)2)(dmap) + Hdmap (dmap is 1-dimethylamino-2-propoxide, C5H12NO)", "ωB97M-V": 40.3, "PW6B95-D3(BJ)": 41.8, "PBE0-D3(BJ)": 34.0, "r²SCAN-D4": 33.5}, {"member": "Cu(dmap)2 + N2H4 → Cu(NH2NH)(dmap) + Hdmap (dmap is 1-dimethylamino-2-propoxide, C5H12NO)", "ωB97M-V": 26.9, "PW6B95-D3(BJ)": 31.0, "PBE0-D3(BJ)": 21.0, "r²SCAN-D4": 20.1}, {"member": "Cu(dmap)2 + Si2H6 → Cu(SiH3)(dmap) + SiH3OCH(CH2N(CH3)2)(CH3) (dmap is 1-dimethylamino-2-propoxide, C5H12NO)", "ωB97M-V": 30.8, "PW6B95-D3(BJ)": 21.5, "PBE0-D3(BJ)": 26.7, "r²SCAN-D4": 24.5}, {"member": "Cu(dmap)2 + Si2H6 → CuH(dmap) + CH3N(CH3)CH2CH(CH3)OSiH2SiH3 (dmap is 1-dimethylamino-2-propoxide, C5H12NO)", "ωB97M-V": 15.5, "PW6B95-D3(BJ)": 10.6, "PBE0-D3(BJ)": 9.0, "r²SCAN-D4": 12.4}, {"member": "Cu(dmap)2 + SiCl4 → Cu(dmap)Cl + SiCl3OCH(CH2N(CH3)2)(CH3) (dmap is 1-dimethylamino-2-propoxide, C5H12NO)", "note": "Its own record has doubts.", "ωB97M-V": -14.6, "PW6B95-D3(BJ)": -13.8, "PBE0-D3(BJ)": -10.7, "r²SCAN-D4": -6.3}, {"member": "Cu(dmap)2 + SiH(CH3)3 → CuH(dmap) + Si(CH3)3(OCH(CH2N(CH3)2)(CH3)) (dmap is 1-dimethylamino-2-propoxide, C5H12NO)", "ωB97M-V": 39.7, "PW6B95-D3(BJ)": 37.2, "PBE0-D3(BJ)": 37.5, "r²SCAN-D4": 39.4}, {"member": "Cu(dmap)2 + SiH2Cl2 → Cu(SiHCl2)(dmap) + Hdmap (dmap is 1-dimethylamino-2-propoxide, C5H12NO)", "ωB97M-V": 47.4, "PW6B95-D3(BJ)": 38.0, "PBE0-D3(BJ)": 36.1, "r²SCAN-D4": 52.6}, {"member": "Cu(dmap)2 + SiH2Cl2 → Cu(dmap)Cl + SiH2ClOCH(CH2N(CH3)2)(CH3) (dmap is 1-dimethylamino-2-propoxide, C5H12NO)", "note": "Its own record has doubts.", "ωB97M-V": -51.8, "PW6B95-D3(BJ)": -54.6, "PBE0-D3(BJ)": -50.1, "r²SCAN-D4": -44.3}, {"member": "Cu(dmap)2 + SiH2Cl2 → CuH(dmap) + SiHCl2OCH(CH2N(CH3)2)(CH3) (dmap is 1-dimethylamino-2-propoxide, C5H12NO)", "note": "Its own record has doubts.", "ωB97M-V": -37.6, "PW6B95-D3(BJ)": -50.7, "PBE0-D3(BJ)": -42.4, "r²SCAN-D4": -34.3}, {"member": "Cu(dmap)2 + SiH2I2 → Cu(dmap)I + SiH2IOCH(CH2N(CH3)2)(CH3) (dmap is 1-dimethylamino-2-propoxide, C5H12NO)", "note": "Its own record has doubts.", "ωB97M-V": -58.2, "PW6B95-D3(BJ)": -63.6, "PBE0-D3(BJ)": -60.0, "r²SCAN-D4": -51.7}, {"member": "Cu(dmap)2 + SiH4 → Cu(SiH3)(dmap) + Hdmap (dmap is 1-dimethylamino-2-propoxide, C5H12NO)", "ωB97M-V": 92.3, "PW6B95-D3(BJ)": 86.3, "PBE0-D3(BJ)": 74.0, "r²SCAN-D4": 82.1}, {"member": "Cu(dmap)2 + SiHCl3 → Cu(SiCl3)(dmap) + Hdmap (dmap is 1-dimethylamino-2-propoxide, C5H12NO)", "ωB97M-V": 21.6, "PW6B95-D3(BJ)": 12.8, "PBE0-D3(BJ)": 10.9, "r²SCAN-D4": 28.8}, {"member": "Cu(dmap)2 + Zn(C2H5)2 → Cu(C2H5)(dmap) + Zn(C2H5)(dmap) (dmap is 1-dimethylamino-2-propoxide, C5H12NO)", "note": "Its own record has doubts.", "ωB97M-V": -22.0, "PW6B95-D3(BJ)": -23.8, "PBE0-D3(BJ)": -19.0, "r²SCAN-D4": -25.7}], "agreement": {"margin": 4.0, "all methods": {"on_each_member's_sign": {"agree": 23, "disagree": 0}, "on_each_pair's_order": {"agree": 236, "disagree": 7, "too_close_to_tell": 10}}, "PW6B95-D3(BJ) against ωB97M-V": {"on_each_member's_sign": {"agree": 23, "disagree": 0}, "on_each_pair's_order": {"agree": 240, "disagree": 1, "too_close_to_tell": 12}, "mean_difference": -3.32, "mean_absolute_difference_as_percent_of_the_mean_size": 10.0, "mean_absolute_difference_in_changes_between_members_as_percent_of_their_mean_size": 8.9}, "PBE0-D3(BJ) against ωB97M-V": {"on_each_member's_sign": {"agree": 23, "disagree": 0}, "on_each_pair's_order": {"agree": 242, "disagree": 0, "too_close_to_tell": 11}, "mean_difference": -2.73, "mean_absolute_difference_as_percent_of_the_mean_size": 9.0, "mean_absolute_difference_in_changes_between_members_as_percent_of_their_mean_size": 8.7}, "r²SCAN-D4 against ωB97M-V": {"on_each_member's_sign": {"agree": 23, "disagree": 0}, "on_each_pair's_order": {"agree": 243, "disagree": 3, "too_close_to_tell": 7}, "mean_difference": 0.235, "mean_absolute_difference_as_percent_of_the_mean_size": 9.3, "mean_absolute_difference_in_changes_between_members_as_percent_of_their_mean_size": 9.1}}}]}